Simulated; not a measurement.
{"series": "added HX (5.7 per nm², or 3/2 for each (1×1) cell of the unreconstructed face), on a rearranged form of bare monoclinic HfO₂(001)", "what_changes": "the halogen X", "about": "These values are gathered from the members' own records, and the series may have further members that aren't given here. A pair of members is compared in the methods that have both. The methods disagree on it if two put it in opposite orders, each by more than any stated margin, and it's otherwise too close to tell if one is within that margin. Signs are counted likewise. A percentage is null where the mean size is within the margin. Agreement between methods doesn't show that they're right.", "quantities": [{"quantity": "the mean energy of HX(g) → HX(surface, split or whole), in eV", "methods_and_checks": ["r²SCAN+rVV10, on the lowest structures that a search on learned potentials and DFT's relaxations found. A mean or a change counts from the starting surface. RPBE, rev-vdW-DF2 and HSE06 are single points on the r²SCAN+rVV10 structures and lattice, and of those only rev-vdW-DF2 has dispersion. The cell keeps the untreated lattice, so a modified layer can be strained. Energies have no zero-point, thermal or spin–orbit terms, and none is a barrier. These values haven't been checked against measurements. The starting surface is a rearranged form, which a search with nothing added found below the surface as it was first made."], "members": [{"member": "F", "note": "Back bonds broken in the cell: 2. Added atoms that lie beneath a neighbour, other than H on N, O or a halogen: 0. Still whole: 0 of the 6 HF. New bonds among the surface's own atoms: 2 Hf–O. These changes count from the rearranged start. Of the back bonds of the surface as it was first made it breaks fewer (none), so some may only undo that rearrangement.", "r²SCAN+rVV10": -2.27, "RPBE": -1.41, "rev-vdW-DF2": -1.97, "HSE06": -1.92}, {"member": "Cl", "note": "Back bonds broken in the cell: 2. Added atoms that lie beneath a neighbour, other than H on N, O or a halogen: 0. Still whole: 0 of the 6 HCl. New bonds among the surface's own atoms: 3 Hf–O. These changes count from the rearranged start. Of the back bonds of the surface as it was first made it breaks fewer (none), so some may only undo that rearrangement.", "r²SCAN+rVV10": -1.8, "RPBE": -0.75, "rev-vdW-DF2": -1.51, "HSE06": -1.4}, {"member": "Br", "note": "Back bonds broken in the cell: 5. Added atoms that lie beneath a neighbour, other than H on N, O or a halogen: 0. Atoms other than H, N, O, S and halogens that lie over 1.2 Å from the starting places that they best match: 1 Hf (up to 5.8 Å; 1 lifted by over 1.5 Å, and at most 2.1). Still whole: 0 of the 6 HBr. New bonds among the surface's own atoms: 4 Hf–O. Formed, and still on the surface: 1 H₂O (1 bonded to an atom of the surface).", "r²SCAN+rVV10": -1.78, "RPBE": -0.91, "rev-vdW-DF2": -1.52, "HSE06": -1.46}], "agreement": {"margin": 0.03, "all methods": {"on_each_member's_sign": {"agree": 3, "disagree": 0}, "on_each_pair's_order": {"agree": 2, "disagree": 0, "too_close_to_tell": 1}}, "RPBE against r²SCAN+rVV10": {"on_each_member's_sign": {"agree": 3, "disagree": 0}, "on_each_pair's_order": {"agree": 2, "disagree": 0, "too_close_to_tell": 1}, "mean_difference": 0.927, "mean_absolute_difference_as_percent_of_the_mean_size": 47.5, "mean_absolute_difference_in_changes_between_members_as_percent_of_their_mean_size": 38.8}, "rev-vdW-DF2 against r²SCAN+rVV10": {"on_each_member's_sign": {"agree": 3, "disagree": 0}, "on_each_pair's_order": {"agree": 2, "disagree": 0, "too_close_to_tell": 1}, "mean_difference": 0.283, "mean_absolute_difference_as_percent_of_the_mean_size": 14.5, "mean_absolute_difference_in_changes_between_members_as_percent_of_their_mean_size": 8.2}, "HSE06 against r²SCAN+rVV10": {"on_each_member's_sign": {"agree": 3, "disagree": 0}, "on_each_pair's_order": {"agree": 2, "disagree": 0, "too_close_to_tell": 1}, "mean_difference": 0.357, "mean_absolute_difference_as_percent_of_the_mean_size": 18.3, "mean_absolute_difference_in_changes_between_members_as_percent_of_their_mean_size": 16.3}}}, {"quantity": "the rise of the vacuum level over the slab's inside, in eV", "methods_and_checks": ["r²SCAN+rVV10, on the lowest structures that a search on learned potentials and DFT's relaxations found. A mean or a change counts from the starting surface. RPBE, rev-vdW-DF2 and HSE06 are single points on the r²SCAN+rVV10 structures and lattice, and of those only rev-vdW-DF2 has dispersion. The cell keeps the untreated lattice, so a modified layer can be strained. Energies have no zero-point, thermal or spin–orbit terms, and none is a barrier. These values haven't been checked against measurements. The starting surface is a rearranged form, which a search with nothing added found below the surface as it was first made. A rebuilt layer's shift of levels depends on the structure that its search ended in, which all the methods share. In 76 such layers a second search moved it by a mean 22% (0.24 eV) in r²SCAN+rVV10, and by up to 2 eV, with a change of sign. It moved 78 plain overlayers' shifts by a mean 4%, and seven of those by 0.05 to 0.5 eV."], "members": [{"member": "F", "r²SCAN+rVV10": -0.36, "RPBE": -0.32, "rev-vdW-DF2": -0.36, "HSE06": -0.34}, {"member": "Cl", "r²SCAN+rVV10": 0.05, "RPBE": 0.13, "rev-vdW-DF2": 0.02, "HSE06": 0.03}, {"member": "Br", "r²SCAN+rVV10": 0.06, "RPBE": 0.12, "rev-vdW-DF2": 0.0, "HSE06": 0.03}], "agreement": {"margin": 0.03, "all methods": {"on_each_member's_sign": {"agree": 1, "disagree": 0, "too_close_to_tell": 2}, "on_each_pair's_order": {"agree": 2, "disagree": 0, "too_close_to_tell": 1}}, "RPBE against r²SCAN+rVV10": {"on_each_member's_sign": {"agree": 3, "disagree": 0}, "on_each_pair's_order": {"agree": 2, "disagree": 0, "too_close_to_tell": 1}, "mean_difference": 0.06, "mean_absolute_difference_as_percent_of_the_mean_size": 38.3, "mean_absolute_difference_in_changes_between_members_as_percent_of_their_mean_size": 9.5}, "rev-vdW-DF2 against r²SCAN+rVV10": {"on_each_member's_sign": {"agree": 1, "disagree": 0, "too_close_to_tell": 2}, "on_each_pair's_order": {"agree": 2, "disagree": 0, "too_close_to_tell": 1}, "mean_difference": -0.03, "mean_absolute_difference_as_percent_of_the_mean_size": 19.1, "mean_absolute_difference_in_changes_between_members_as_percent_of_their_mean_size": 14.3}, "HSE06 against r²SCAN+rVV10": {"on_each_member's_sign": {"agree": 1, "disagree": 0, "too_close_to_tell": 2}, "on_each_pair's_order": {"agree": 2, "disagree": 0, "too_close_to_tell": 1}, "mean_difference": -0.01, "mean_absolute_difference_as_percent_of_the_mean_size": 14.9, "mean_absolute_difference_in_changes_between_members_as_percent_of_their_mean_size": 11.9}}}, {"quantity": "the energy to take off HfX₄(g), in eV", "methods_and_checks": ["r²SCAN+rVV10. Each value is one local removal from the lowest structure that a search found, with ligands from within 5 Å. What stays behind was only relaxed, so a value is an upper bound, and can jump by several eV between members with the atom that was within reach and how well its hole heals. All the methods share those structures, so their agreement doesn't make such a jump a trend in etching. None has been checked against a measurement. RPBE, rev-vdW-DF2 and HSE06 are single points on the r²SCAN+rVV10 structures and lattice, and of those only rev-vdW-DF2 has dispersion. The cell keeps the untreated lattice, so a modified layer can be strained. Energies have no zero-point, thermal or spin–orbit terms, and none is a barrier."], "members": [{"member": "F", "note": "Bonds cut: 6 Hf–F and 5 Hf–O. It had 1 of its 4 ligands, and took 3 from other atoms.", "r²SCAN+rVV10": 5.86, "RPBE": 2.74, "rev-vdW-DF2": 4.86, "HSE06": 4.47}, {"member": "Cl", "note": "Bonds cut: 5 Hf–O and 4 Hf–Cl. It had 2 of its 4 ligands, and took 2 from other atoms.", "r²SCAN+rVV10": 4.52, "RPBE": 0.35, "rev-vdW-DF2": 3.61, "HSE06": 2.65}, {"member": "Br", "note": "Bonds cut: 3 Hf–O and 3 Hf–Br. It had 3 of its 4 ligands, and took 1 from other atoms.", "r²SCAN+rVV10": 4.06, "RPBE": 1.02, "rev-vdW-DF2": 3.32, "HSE06": 2.74}], "agreement": {"margin": 0.03, "all methods": {"on_each_member's_sign": {"agree": 3, "disagree": 0}, "on_each_pair's_order": {"agree": 2, "disagree": 1}}, "RPBE against r²SCAN+rVV10": {"on_each_member's_sign": {"agree": 3, "disagree": 0}, "on_each_pair's_order": {"agree": 2, "disagree": 1}, "mean_difference": -3.44, "mean_absolute_difference_as_percent_of_the_mean_size": 71.5, "mean_absolute_difference_in_changes_between_members_as_percent_of_their_mean_size": 62.8}, "rev-vdW-DF2 against r²SCAN+rVV10": {"on_each_member's_sign": {"agree": 3, "disagree": 0}, "on_each_pair's_order": {"agree": 3, "disagree": 0}, "mean_difference": -0.883, "mean_absolute_difference_as_percent_of_the_mean_size": 18.4, "mean_absolute_difference_in_changes_between_members_as_percent_of_their_mean_size": 14.4}, "HSE06 against r²SCAN+rVV10": {"on_each_member's_sign": {"agree": 3, "disagree": 0}, "on_each_pair's_order": {"agree": 2, "disagree": 1}, "mean_difference": -1.53, "mean_absolute_difference_as_percent_of_the_mean_size": 31.7, "mean_absolute_difference_in_changes_between_members_as_percent_of_their_mean_size": 30.6}}}, {"quantity": "the energy to take off H₂O(g), in eV", "methods_and_checks": ["r²SCAN+rVV10. Each value is one local removal from the lowest structure that a search found, with ligands from within 5 Å. What stays behind was only relaxed, so a value is an upper bound, and can jump by several eV between members with the atom that was within reach and how well its hole heals. All the methods share those structures, so their agreement doesn't make such a jump a trend in etching. None has been checked against a measurement. RPBE, rev-vdW-DF2 and HSE06 are single points on the r²SCAN+rVV10 structures and lattice, and of those only rev-vdW-DF2 has dispersion. The cell keeps the untreated lattice, so a modified layer can be strained. Energies have no zero-point, thermal or spin–orbit terms, and none is a barrier."], "members": [{"member": "F", "note": "Bonds cut: 2 Hf–O and 1 O–H. It had 1 of its 2 ligands, and took 1 from other atoms.", "r²SCAN+rVV10": 1.76, "RPBE": 0.84, "rev-vdW-DF2": 1.48, "HSE06": 1.44}, {"member": "Cl", "note": "Bonds cut: 2 Hf–O and 1 O–H. It had 1 of its 2 ligands, and took 1 from other atoms.", "r²SCAN+rVV10": 1.65, "RPBE": 0.67, "rev-vdW-DF2": 1.38, "HSE06": 1.31}, {"member": "Br", "note": "Bonds cut: 1 Hf–O. It had 2 of its 2 ligands already.", "r²SCAN+rVV10": 1.19, "RPBE": 0.41, "rev-vdW-DF2": 1.0, "HSE06": 0.84}], "agreement": {"margin": 0.03, "all methods": {"on_each_member's_sign": {"agree": 3, "disagree": 0}, "on_each_pair's_order": {"agree": 3, "disagree": 0}}, "RPBE against r²SCAN+rVV10": {"on_each_member's_sign": {"agree": 3, "disagree": 0}, "on_each_pair's_order": {"agree": 3, "disagree": 0}, "mean_difference": -0.893, "mean_absolute_difference_as_percent_of_the_mean_size": 58.3, "mean_absolute_difference_in_changes_between_members_as_percent_of_their_mean_size": 35.1}, "rev-vdW-DF2 against r²SCAN+rVV10": {"on_each_member's_sign": {"agree": 3, "disagree": 0}, "on_each_pair's_order": {"agree": 3, "disagree": 0}, "mean_difference": -0.247, "mean_absolute_difference_as_percent_of_the_mean_size": 16.1, "mean_absolute_difference_in_changes_between_members_as_percent_of_their_mean_size": 15.8}, "HSE06 against r²SCAN+rVV10": {"on_each_member's_sign": {"agree": 3, "disagree": 0}, "on_each_pair's_order": {"agree": 3, "disagree": 0}, "mean_difference": -0.337, "mean_absolute_difference_as_percent_of_the_mean_size": 22.0, "mean_absolute_difference_in_changes_between_members_as_percent_of_their_mean_size": 5.3}}}]}